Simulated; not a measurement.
{"formula": "ScAgGa", "space_group": "C2/m", "property": "Bader charges", "method": {"name": "r²SCAN, with Bader's analysis of the density", "program": "our DFT code", "known_error": "In our tests on over 100 crystals, our DFT code's and VASP's mean charges of an element differed by 0.01 e in the median, and by about 0.3 e at most, in perchlorates, where our DFT code's match a calculation with all the electrons."}, "notes": ["A Bader charge is not an oxidation state: in a salt it's usually smaller, and in an alloy it also counts how the atoms share the space.", "Our own script averages the atoms' charges, and gives any maximum of the density on a bond between two like atoms of a non-metal or metalloid to those atoms.", "Electrons between the atoms, as in an electride, count as an atom's unless the density has a maximum there."], "caution": "The crystal's structure or ground state is in some doubt; see the notes after the results.", "values": {"mean_charges_e": {"Sc": 1.58, "Ag": -0.99, "Ga": -0.59}, "mean_basin_volumes_Å3": {"Sc": 12.2, "Ag": 23.2, "Ga": 20.4}}, "structure": {"cell": {"a": 10.123, "b": 4.378, "c": 6.637, "beta": 130.68}, "sites": [["Sc", "4i", 0.0304, 0, 0.2765], ["Ag", "4i", 0.3275, 0, 0.8725], ["Ga", "4i", 0.3405, 0, 0.3103]], "relaxed_in": "r²SCAN", "starting_structure": "a guess, made by putting other elements into another crystal's structure, and relaxing or resizing it with learned potentials"}, "ground_state": {"method": "r²SCAN", "program": "our DFT code", "energy_above_hull_meV_per_atom": 38, "magnetic_order": "none"}, "notes_on_the_results": {"notes": ["The remaining notes are on the crystal's structure and ground state.", "The crystal lies 38 meV per atom above another structure of this formula, one built by analogy with a form of CeAgGa, in space group Imm2."]}, "run_times": {"this_property": ["Our DFT code, r²SCAN single point with Bader charges (6 atoms, 768 k-points): 41 s on 4 vCPUs (Intel Xeon)."]}}